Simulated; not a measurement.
{"formula": "Sr7Y6SeF30", "space_group": "R-3", "property": "elastic stiffness", "method": {"name": "r²SCAN, from the stresses under strains of about 1% with the atoms relaxed, at 0 K", "program": "dft", "known_error": "In our tests of r²SCAN on semiconductors and insulators without moments, the bulk modulus was typically 6% from the measured one (167 crystals), and the shear modulus 4%, mostly too high (57)."}, "notes": ["The constants are the independent ones, in Voigt's notation, with x along a and y in the plane of a and b.", "The first three moduli are a polycrystal's, as Hill's means of Reuss's and Voigt's bounds, and they give the sound speeds and the Debye temperature. The hydrostatic bulk modulus is a single crystal's, in the limit of zero pressure. The minimum conductivity is Cahill's estimate of what vibrations alone would carry in the same solid fully disordered, at high temperature, and isn't the crystal's.", "An elastically stable crystal can still have unstable vibrations.", "The remaining notes are on the crystal's structure and ground state.", "The gap of a halide in r²SCAN is typically 25 to 35% too narrow, by our tests."], "values": {"bulk_modulus_GPa": 93.6, "shear_modulus_GPa": 47.1, "young_modulus_GPa": 121, "poisson_ratio": 0.28, "elastically_stable": true, "elastic_constants_GPa": {"C11": 166, "C12": 65.5, "C13": 55.2, "C33": 160, "C44": 41.8, "C14": -5.2, "C15": -4.1}, "density_g_per_cm3": 5.01, "hydrostatic_bulk_modulus_GPa": 93.5, "bulk_modulus_bounds_GPa": [93.5, 93.7], "shear_modulus_bounds_GPa": [46.3, 47.8], "universal_anisotropy_index": 0.16, "bulk_over_shear_modulus": 1.99, "young_moduli_along_x_y_z_GPa": [130, 130, 134], "linear_compressibilities_along_x_y_z_per_TPa": [3.39, 3.39, 3.9], "longitudinal_sound_speed_km_per_s": 5.59, "transverse_sound_speed_km_per_s": 3.07, "mean_sound_speed_km_per_s": 3.42, "debye_temperature_K": 427, "minimum_lattice_thermal_conductivity_W_per_m_K": 1.1}, "structure": {"cell": {"a": 14.469, "c": 9.849}, "sites": [["Sr", "3a", 0, 0, 0], ["Sr", "18f", 0.0108, 0.4353, 0.6722], ["Y", "18f", 0.0521, 0.8668, 0.3246], ["Se", "3b", 0, 0, 0.5], ["F", "18f", 0.0235, 0.4424, 0.9245], ["F", "18f", 0.0282, 0.4257, 0.422], ["F", "18f", 0.0394, 0.8996, 0.7528], ["F", "18f", 0.0511, 0.8651, 0.087], ["F", "18f", 0.0579, 0.2319, 0.5038]], "relaxed_in": "r²SCAN", "starting_structure": "a guess, made by putting other elements into another crystal's structure, and relaxing or resizing it with learned potentials"}, "ground_state": {"method": "r²SCAN", "program": "dft", "energy_above_hull_meV_per_atom": 0, "magnetic_order": "none"}, "notes_on_the_results": {"notes": ["The remaining notes are on the crystal's structure and ground state.", "The crystal's relaxation began in space group R3 with 44 atoms in the primitive cell, and ended within 0.03 Å of the higher symmetry of space group R-3."]}, "run_times": {"this_property": ["r²SCAN relaxation in a fixed cell for the elastic constants, 5 runs (44 atoms, 28 k-points): from 18 s (1 step) to 1.9 min (4 steps) on 16 vCPUs, summing to 6.1 min."]}}